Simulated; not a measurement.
{"title": "Ordered monolayers of R–PO(OH)₂ (R = dodecyl) on bare W(110)", "method": "Plane-wave PAW DFT in VASP 6.6.1, at 0 K with no vibrations. rev-vdW-DF2 relaxed the structures, and r²SCAN+rVV10, optB88-vdW and BEEF-vdW are single points on those. The three vdW-DFs use VASP's recommended PAW datasets at 500 eV, and r²SCAN+rVV10 harder ones at 600 eV. The single points have real-space projectors, a dipole correction and on a metal a finer mesh of k-points than the relaxations. Smearing is Gaussian, of 0.15 eV on a metal and otherwise 0.03, and energies are extrapolated to none. At each density, rigid molecules with extended chains were packed from random starts, the learned potential PET-MAD-S with D3 relaxed and varied the best of those, and DFT relaxed the lowest few. The free molecule is the lowest of up to four conformers, with its chain extended.", "known_errors": "This kind of calculation missed our marks against measured monolayers, each of which was compared at its measured density, or else at the one with the lowest energy per molecule. For 33 layers the change of work function was off by 0.5 to 0.6 eV (69 to 87%, by the functional), mostly too negative, which is about as poor as guessing one value. Only 8 of those were measured from a clean face, and there rev-vdW-DF2 was off by 0.4 eV (56%). The tilts of 22 were off by 23° (109%), mostly too large. The thicknesses of 13 were off by 18%, and the densities of 18 by 19%, both mostly too small. The energies are unchecked. A second, harder search of 55 random layers found a packing over 0.1 eV lower for 3 of them, by up to 0.3 eV (16%). It moved their changes of work function, which depend strongly on the packing, by about 0.14 eV (12%) on average, and by up to 1.6 eV. Finer k-points moved 16 layers' energies by at most 0.02 eV (0.3% on average). The layer is a perfect crystal with at most three molecules in its cell, on a flat face. So small a cell can space the heads unevenly, which overstates a layer's crowding. A real layer has disordered chains, domains and pinholes, and may rebuild the face, as thiolates do on Cu, Ag and Au by binding adatoms. The search started from the stated form of the head, with acidic protons free to move, so another form may be lower. No barrier to forming the layer, or to its falling apart, was calculated. The energies leave out the entropy that a gas loses on binding, and any solvent, so they don't by themselves say which density forms. ", "face": {"name": "bare W(110)", "made": "The slab was cut from the bulk crystal, with 4 atomic layers. The lowest 2 are held at the bulk's places. It keeps the lattice constants of r²SCAN+rVV10, and was relaxed again in each layer's own cell."}, "molecule": {"formula": "C₁₂H₂₇O₃P", "smiles": "OP(=O)(O)CCCCCCCCCCCC", "R": "dodecyl"}, "equation": "R–PO(OH)₂ → RPO₃* + H₂", "notation": "* marks what is on the face, and a negative energy is downhill from the clean face and the gas. A tilt is from the face's normal, and the thickness runs from the clean face's highest atom to each molecule's highest, both other than H, and is averaged over the cell's molecules. The change of work function is that of the vacuum level over the face, against that under the slab.", "layers": [{"molecules_per_nm²": 4.72, "area_per_molecule_Å²": 21.2, "molecules_in_the_cell": 1, "k_points": "9×10", "energy_of_the_equation_per_molecule_eV": {"rev-vdW-DF2": -4.35, "r²SCAN+rVV10": -4.54, "optB88-vdW": -4.88, "BEEF-vdW": -3.72}, "energy_per_area_in_rev-vdW-DF2_eV_per_nm²": -20.5, "change_of_work_function_eV": {"rev-vdW-DF2": -1.74, "r²SCAN+rVV10": -1.76, "optB88-vdW": -1.67, "BEEF-vdW": -1.59}, "work_function_of_the_clean_slab_eV": {"rev-vdW-DF2": 5.07, "r²SCAN+rVV10": 5.02, "optB88-vdW": 5.07, "BEEF-vdW": 5.07}, "tilt_of_each_tail_degrees": [34], "thickness_Å": 15.7, "gauche_bonds_within_the_cell's_tails": 0, "each_molecule's_bonds_to_the_face_Å": ["O–W 2.05, O–W 2.05, O–W 2.06"], "packings_relaxed_with_the_potential": 75, "DFT's_other_packings_above_it_eV_per_molecule": [0.01, 0.08]}, {"molecules_per_nm²": 4.04, "area_per_molecule_Å²": 24.7, "molecules_in_the_cell": 2, "k_points": "5×8", "energy_of_the_equation_per_molecule_eV": {"rev-vdW-DF2": -4.31, "r²SCAN+rVV10": -4.5, "optB88-vdW": -4.83, "BEEF-vdW": -3.79}, "energy_per_area_in_rev-vdW-DF2_eV_per_nm²": -17.4, "change_of_work_function_eV": {"rev-vdW-DF2": -1.71, "r²SCAN+rVV10": -1.77, "optB88-vdW": -1.65, "BEEF-vdW": -1.57}, "work_function_of_the_clean_slab_eV": {"rev-vdW-DF2": 5.07, "r²SCAN+rVV10": 5.02, "optB88-vdW": 5.07, "BEEF-vdW": 5.07}, "tilt_of_each_tail_degrees": [43, 44], "thickness_Å": 14.3, "gauche_bonds_within_the_cell's_tails": 0, "each_molecule's_bonds_to_the_face_Å": ["O–W 2.06, O–W 2.07, O–W 2.07", "O–W 2.05, O–W 2.05, O–W 2.09"], "packings_relaxed_with_the_potential": 78, "DFT's_other_packings_above_it_eV_per_molecule": [0.09]}, {"molecules_per_nm²": 3.54, "area_per_molecule_Å²": 28.3, "molecules_in_the_cell": 1, "k_points": "8×8", "energy_of_the_equation_per_molecule_eV": {"rev-vdW-DF2": -4.25, "r²SCAN+rVV10": -4.43, "optB88-vdW": -4.76, "BEEF-vdW": -3.77}, "energy_per_area_in_rev-vdW-DF2_eV_per_nm²": -15.0, "change_of_work_function_eV": {"rev-vdW-DF2": -1.64, "r²SCAN+rVV10": -1.7, "optB88-vdW": -1.57, "BEEF-vdW": -1.49}, "work_function_of_the_clean_slab_eV": {"rev-vdW-DF2": 5.07, "r²SCAN+rVV10": 5.02, "optB88-vdW": 5.06, "BEEF-vdW": 5.06}, "tilt_of_each_tail_degrees": [51], "thickness_Å": 12.8, "gauche_bonds_within_the_cell's_tails": 0, "each_molecule's_bonds_to_the_face_Å": ["O–W 2.05, O–W 2.07, O–W 2.09"], "packings_relaxed_with_the_potential": 78, "DFT's_other_packings_above_it_eV_per_molecule": [0.09, 0.17]}], "between_the_densities": {"molecules_per_nm²_with_the_lowest_energy_per_molecule": {"rev-vdW-DF2": 4.72, "r²SCAN+rVV10": 4.72, "optB88-vdW": 4.72, "BEEF-vdW": 4.04}, "one_density_is_within_0.05_eV_of_the_lowest_in_every_method": false, "energy_of_each_added_molecule_eV": {"from 3.54 to 4.04 per nm²": {"rev-vdW-DF2": -4.8, "r²SCAN+rVV10": -5.0, "optB88-vdW": -5.3, "BEEF-vdW": -3.9}, "from 4.04 to 4.72 per nm²": {"rev-vdW-DF2": -4.6, "r²SCAN+rVV10": -4.8, "optB88-vdW": -5.2, "BEEF-vdW": -3.3}}, "note": "An added molecule's energy is a small difference between two layers, which magnifies their errors several times."}, "structure_of_one_layer": {"molecules_per_nm²": 4.72, "cell_Å": [[0.913, 5.162, 0.0], [-3.65, 2.581, 0.0], [0.0, 0.0, 42.0]], "atoms_Å": ["W -2.74 3.87 1.00 held", "W -1.83 5.16 3.24 held", "W -1.82 1.29 5.49", "W -0.92 2.58 7.73", "W 0.00 3.87 1.00 held", "W 0.00 0.00 3.24 held", "W -2.74 3.87 5.47", "W -1.82 5.17 7.73", "W -1.83 1.29 1.00 held", "W -0.91 2.58 3.24 held", "W 0.00 3.87 5.47", "W -3.64 2.57 7.69", "O -1.04 2.36 9.77", "P -1.26 0.89 10.25", "O -2.57 0.19 9.77", "O -0.06 0.05 9.74", "C -1.24 0.87 12.04", "C 0.03 1.47 12.64", "C 0.15 1.16 14.13", "C 1.43 1.70 14.78", "C 1.55 1.33 16.26", "C 2.83 1.86 16.92", "C 2.96 1.45 18.39", "C 4.23 1.97 19.06", "C 4.36 1.55 20.52", "C 5.63 2.07 21.19", "C 5.76 1.65 22.66", "C 7.02 2.20 23.32", "H -2.15 1.38 12.40", "H -1.34 -0.20 12.32", "H 0.04 2.56 12.46", "H 0.92 1.08 12.10", "H 0.12 0.06 14.28", "H -0.73 1.56 14.67", "H 2.31 1.32 14.23", "H 1.46 2.81 14.67", "H 1.51 0.23 16.36", "H 0.67 1.71 16.81", "H 2.85 2.96 16.84", "H 3.71 1.49 16.36", "H 2.94 0.34 18.46", "H 2.07 1.80 18.95", "H 5.11 1.62 18.49", "H 4.25 3.08 18.99", "H 4.34 0.44 20.58", "H 3.47 1.89 21.08", "H 6.51 1.72 20.63", "H 5.65 3.18 21.13", "H 4.87 1.99 23.22", "H 5.75 0.55 22.72", "H 7.11 1.86 24.37", "H 7.93 1.87 22.78", "H 7.03 3.30 23.32"]}, "run_times": ["rev-vdW-DF2 relaxation of a molecule in VASP, with the learned potential PET-MAD-S choosing the steps, 4 runs (43 atoms): 391 to 605 s each on 32 vCPUs (AMD EPYC, Intel Xeon).", "single points of a molecule in VASP, in rev-vdW-DF2, optB88-vdW, BEEF-vdW (43 atoms): 412 s on 32 vCPUs (AMD EPYC).", "single points of a molecule in VASP, in r²SCAN+rVV10 (43 atoms): 683 s on 32 vCPUs (AMD EPYC).", "rev-vdW-DF2 relaxation of a molecule in VASP, with the learned potential PET-MAD-S choosing the steps (2 atoms): 160 s on 8 vCPUs (AMD EPYC).", "single points of a molecule in VASP, in rev-vdW-DF2, optB88-vdW, BEEF-vdW (2 atoms): 206 s on 8 vCPUs (AMD EPYC).", "single points of a molecule in VASP, in r²SCAN+rVV10 (2 atoms): 183 s on 8 vCPUs (AMD EPYC).", "search over packings with the learned potential PET-MAD-S and D3, 2 runs (53 to 57 atoms): 236 to 259 s each on 16 vCPUs (AMD EPYC).", "rev-vdW-DF2 relaxation in VASP, with the learned potential PET-MAD-S choosing the steps, 10 runs (53 to 110 atoms): 1,230 to 14,666 s each on 32 vCPUs (AMD EPYC, Intel Xeon).", "rev-vdW-DF2 relaxation in VASP, with the learned potential PET-MAD-S choosing the steps, 9 runs (12 to 28 atoms): 760 to 3,917 s each on 16 vCPUs (AMD EPYC, Intel Xeon).", "single points in VASP, in rev-vdW-DF2, optB88-vdW, BEEF-vdW, 6 runs (53 to 110 atoms): 1,582 to 4,678 s each on 32 vCPUs (AMD EPYC).", "single points in VASP, in r²SCAN+rVV10, 6 runs (12 to 110 atoms): 3,401 to 9,143 s each on 32 vCPUs (AMD EPYC, Intel Xeon).", "single points in VASP, in rev-vdW-DF2, with spin, 3 runs (53 to 110 atoms): 723 to 2,393 s each on 32 vCPUs (AMD EPYC).", "single points in VASP, in rev-vdW-DF2, optB88-vdW, BEEF-vdW, 6 runs (12 to 28 atoms): 2,171 to 4,755 s each on 16 vCPUs (AMD EPYC).", "search over packings with the learned potential PET-MAD-S and D3 (110 atoms): 593 s on 32 vCPUs (AMD EPYC)."]}